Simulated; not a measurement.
{"material": "Cmcm SnSe(010) on I4mm Pb₂ZrTiO₆(110) [perovskite (100)]", "family": "junctions of semiconductors and insulators", "design": {"substrate": "Pb2ZrTiO6", "film": "SnSe Cmcm", "fit": 1}, "method": "One abrupt interface between two stoichiometric slabs in vacuum, at 0 K, with the film strained to the substrate. Indices are on the axes of each space group's standard setting. Each crystal was relaxed beforehand in r²SCAN+rVV10 in VASP. The learned potential PET-MAD ranked its faces and endings, and with D3 chose the arrangement, and but for magnetic metals and some other magnets set the film's thinning and inner displacements and each slab's far face, which DFT holds as they are. r²SCAN+rVV10 in our DFT code (PAW, 480 eV, dipole correction) relaxed up to 6 Å on each side of the interface, and the same atoms of each slab alone, for up to three pairs of endings. The values are those of the pair with the highest work of separation less the cost of its two cuts, which is the potential's less what the bare slabs gain in DFT. Band edges are those of the unstrained bulk crystals in HSE06, plus any spin–orbit shift, lined up by the atoms' potentials in each slab's middle, and followed to the interface along any field there. The spin–orbit shifts of Pb₂ZrTiO₆ are HSE06's own, on that build. They're how far the whole zone's edges move, against the mean potential, when the coupling is turned on. The spin–orbit shifts of SnSe are from r²SCAN in VASP.", "check_against_measurements": {"summary": "The valence offsets were compared with published measurements on 103 pairs, whatever face was measured, and the conduction offsets on 40, many of them derived from measured gaps. They were 0.91 and 0.93 eV off (root mean square). Half of the valence offsets were within 0.38 eV, but 19 missed by over 1 eV, and the worst by 3.9 eV. Sorted afterwards, those with a face that is said to be made neutral by a partly filled plane, or with a warning of a field, did no better than predicting no change, and those with a gap of over 6 eV were about 1.2 eV off. The work and the dipole are unchecked. About a fifth of the library was added after this comparison: most of its magnets, ordered alloys and semimetals, every crystal of over 24 atoms, and those with Pr, Nd or a noble gas.", "properties": {"valence offset": {"bar": "missed, with a mean error in a change of 0.92 eV, against a bar of 0.35 and 1.76 for predicting no change", "least_change_taken_as_resolved": "0.95 eV"}, "conduction offset": {"bar": "missed, with a mean error in a change of 0.70 eV, against a bar of 0.35 and 1.42 for predicting no change", "least_change_taken_as_resolved": "0.95 eV"}}}, "known_limit": "Our DFT code often warns that a k-mesh, which is shifted off Γ, lacks the crystal's symmetry. For 107 bulk crystals with that warning, the HSE06 gaps were within 0.1 eV of VASP's. Its effect on the slabs is untested.", "warnings": ["Pb₂ZrTiO₆ is a small ordered cell, which stands for a crystal whose mixed atoms are usually disordered. Its gap and band edges may differ from a random one's by a few tenths of an eV.", "Nothing tests how far the two crystals would react in time, or whether this interface could be grown. Other faces, endings or oxygen contents can give very different values."], "caution": "Some of these results are doubtful; see the notes after them.", "substrate": {"formula": "Pb2ZrTiO6", "space_group": "I4mm", "lattice_lengths_A": [5.683, 5.683, 8.287], "face": "(110)", "cells_in_the_ending": 1, "outer_planes_before_relaxing": "ZrTiO₄, Pb₂O₂ at 2.0 Å", "on_the_relaxed_bare_face": "each element's outermost atom lies at a depth of 0.0 Å for O, 0.1 Å for Zr, 0.2 Å for Ti and 1.7 Å for Pb", "hse06_gap_eV": 3.11, "r2scan_rvv10_gap_without_spin_orbit_coupling_eV": 2.58, "spin_orbit_coupling_included": true, "bare_ionisation_energy_eV": 5.81, "bare_electron_affinity_eV": 2.7}, "film": {"formula": "SnSe", "space_group": "Cmcm", "lattice_lengths_A": [4.255, 11.738, 4.228], "face": "(010)", "cells_in_the_ending": 1, "outer_planes_before_relaxing": "SnSe, SnSe at 2.8 Å", "on_the_relaxed_bare_face": "each element's outermost atom lies at a depth of 0.0 Å for Sn and 0.5 Å for Se", "note": "The lattice lengths are the unstrained crystal's, and the bare levels the strained film's.", "hse06_gap_eV": 0.49, "r2scan_rvv10_gap_without_spin_orbit_coupling_eV": 0.32, "spin_orbit_coupling_included": true, "bare_ionisation_energy_eV": 4.33, "bare_electron_affinity_eV": 3.84}, "fit": "2 cells of SnSe(010) on 1 of Pb₂ZrTiO₆(110), with [10-1] along [1-11], in 33.3 Å² and 82 atoms; the film is strained by −2.6% and −5.0% in the plane and +2.1% along its normal", "values": {"valence_offset_eV": 1.83, "conduction_offset_eV": -0.8, "work_of_separation_J_per_m2": 0.92, "shortest_distance_across_A": 2.85, "interface_dipole_eV": 0.34, "alignment": "straddling (type I), with the lower conduction edge in SnSe and the higher valence edge in SnSe"}, "standard_errors": {}, "definitions": {"valence_offset_eV": "The film's valence edge less the substrate's.", "conduction_offset_eV": "The film's conduction edge less the substrate's.", "work_of_separation_J_per_m2": "The energy to part the interface into two relaxed slabs, with the film still strained.", "shortest_distance_across_A": "The shortest distance between an atom of the substrate and one of the film.", "interface_dipole_eV": "How far joining raises the film's levels against the substrate's, from where a common vacuum level puts them."}, "search": ["the learned potential PET-MAD, with D3's dispersion, relaxed 32 placings of 2 pairs of endings, and has a work of separation of 0.95 J/m² for this one", "Pb₂ZrTiO₆ ends, before relaxing and in one cell of its face, in ZrTiO₄, Pb₂O₂ at 2.0 Å", "SnSe ends, before relaxing and in one cell of its face, in SnSe, SnSe at 2.8 Å", "Pb₂ZrTiO₆'s indices are on its ordered cell's axes, and its (110) is the (100) face of its parent perovskite"], "other_endings": ["in the same DFT with Pb₂ZrTiO₆ ending in Pb₂O₂, ZrTiO₄ at 2.1 Å, which ranks 0.37 J/m² behind: valence offset +1.83 eV, conduction offset −0.80 eV, dipole +0.56 eV and work of separation 0.55 J/m², with a bare ionisation energy of 5.60 eV for Pb₂ZrTiO₆ and Sn–O nearest across (its joined cell's furthest atom, of Sn, moved 0.57 Å; less sure, for next to no gap in the joined cell and states deep in a bare slab's gap)"], "bonding": "shortest distance across 2.85 Å (Se–Zr, the film's atom first); contacts within 1.17 times their covalent radii and 0.7 Å of both atoms' shortest: Se–Zr 3.0 per nm² at 2.85 Å, Se–Ti 3.0 per nm² at 2.86 Å", "structure": {"cell_A": [[5.772, 0.0, 0.0], [-0.177, 5.769, 0.0], [0.0, 0.0, 56.0]], "symbols": "O Pb Pb O Zr Ti O O O O O Pb Pb O Zr Ti O O O O O Pb Pb O Zr Ti O O O O O Pb Pb O Zr Ti O O O O O Pb Pb O Zr Ti O O O O Sn Se Se Sn Sn Se Se Sn Sn Se Se Sn Sn Se Se Sn Sn Se Se Sn Sn Se Se Sn Sn Se Se Sn Sn Se Se Sn", "substrate_atoms": 50, "positions_from_the_learned_potential_A": [[4.8, 1.56, 7.18], [4.1, 3.86, 7.28], [1.29, 1.42, 7.21], [1.71, 3.7, 7.31], [4.5, 1.13, 9.17], [1.47, 4.09, 9.13], [3.43, 2.86, 9.23], [-0.03, 5.16, 9.07], [2.82, 5.53, 9.1], [0.63, 2.26, 9.27], [1.75, 3.92, 11.14], [1.43, 1.33, 11.29], [4.19, 4.09, 11.23], [4.72, 1.11, 11.26], [1.51, 4.14, 13.22], [4.49, 1.24, 13.22], [0.11, 5.5, 13.22], [3.18, 2.52, 13.22], [0.28, 2.45, 13.22], [3.16, 5.42, 13.22], [4.69, 1.05, 15.17], [4.25, 4.28, 15.23], [1.45, 1.39, 15.23], [1.72, 3.93, 15.29], [4.48, 1.25, 17.24], [1.52, 4.12, 17.24], [3.08, 2.61, 17.24], [0.2, 5.4, 17.24], [3.07, 5.33, 17.24], [0.36, 2.53, 17.24], [1.72, 3.93, 19.19], [1.45, 1.39, 19.25], [4.25, 4.28, 19.25], [4.69, 1.05, 19.31], [1.52, 4.13, 21.24], [4.48, 1.26, 21.24], [0.09, 5.46, 21.29], [3.19, 2.52, 21.23], [0.28, 2.43, 21.24], [3.15, 5.43, 21.26], [4.66, 1.08, 23.23], [4.31, 4.33, 23.31], [1.43, 1.36, 23.36], [1.69, 3.93, 23.31], [4.46, 1.28, 25.25], [1.52, 4.14, 25.14], [3.05, 2.62, 25.29], [0.19, 5.4, 25.18], [3.02, 5.37, 25.22], [0.32, 2.57, 25.24], [0.22, 5.37, 48.82], [0.33, 2.49, 48.42], [0.23, 5.37, 46.08], [0.26, 2.47, 45.68], [1.71, 3.91, 42.81], [4.61, 3.92, 42.44], [1.72, 3.92, 40.06], [4.59, 3.91, 39.69], [0.22, 5.35, 36.82], [0.33, 2.48, 36.45], [0.23, 5.36, 34.07], [0.3, 2.47, 33.7], [1.4, 4.21, 30.81], [1.66, 1.19, 30.45], [1.62, 4.03, 27.99], [4.39, 4.1, 27.61], [3.19, 2.48, 48.82], [3.13, 5.37, 48.42], [3.2, 2.48, 46.08], [3.06, 5.35, 45.68], [4.68, 1.03, 42.81], [1.81, 1.04, 42.44], [4.69, 1.04, 40.06], [1.79, 1.03, 39.69], [3.19, 2.47, 36.82], [3.12, 5.36, 36.45], [3.21, 2.48, 34.07], [3.1, 5.36, 33.7], [4.35, 1.34, 30.94], [4.45, 4.06, 30.45], [4.63, 1.11, 28.07], [1.63, 1.27, 27.59]], "relaxed_positions_A": [[4.8, 1.56, 7.18], [4.1, 3.86, 7.28], [1.29, 1.42, 7.21], [1.71, 3.7, 7.31], [4.5, 1.13, 9.17], [1.47, 4.09, 9.13], [3.43, 2.86, 9.23], [-0.03, 5.16, 9.07], [2.82, 5.53, 9.1], [0.63, 2.26, 9.27], [1.75, 3.92, 11.14], [1.43, 1.33, 11.29], [4.19, 4.09, 11.23], [4.72, 1.11, 11.26], [1.51, 4.14, 13.22], [4.49, 1.24, 13.22], [0.11, 5.5, 13.22], [3.18, 2.52, 13.22], [0.28, 2.45, 13.22], [3.16, 5.42, 13.22], [4.69, 1.05, 15.17], [4.25, 4.28, 15.23], [1.45, 1.39, 15.23], [1.72, 3.93, 15.29], [4.48, 1.25, 17.24], [1.52, 4.12, 17.24], [3.08, 2.61, 17.24], [0.2, 5.4, 17.24], [3.07, 5.33, 17.24], [0.36, 2.53, 17.24], [1.72, 3.93, 19.19], [1.45, 1.39, 19.25], [4.25, 4.28, 19.25], [4.69, 1.05, 19.31], [1.51, 4.13, 21.23], [4.49, 1.25, 21.24], [0.09, 5.47, 21.29], [3.19, 2.52, 21.23], [0.28, 2.44, 21.24], [3.14, 5.43, 21.25], [4.66, 1.08, 23.23], [4.31, 4.31, 23.32], [1.44, 1.35, 23.35], [1.7, 3.93, 23.3], [4.46, 1.27, 25.25], [1.52, 4.13, 25.14], [3.05, 2.62, 25.29], [0.19, 5.4, 25.18], [3.02, 5.37, 25.22], [0.32, 2.57, 25.24], [0.2, 5.39, 48.83], [0.31, 2.52, 48.43], [0.2, 5.4, 46.09], [0.24, 2.49, 45.69], [1.69, 3.94, 42.82], [4.59, 3.95, 42.45], [1.7, 3.95, 40.07], [4.56, 3.94, 39.7], [0.2, 5.38, 36.83], [0.3, 2.51, 36.46], [0.21, 5.39, 34.08], [0.28, 2.5, 33.71], [1.43, 4.2, 30.81], [1.67, 1.18, 30.47], [1.61, 4.03, 27.99], [4.4, 4.09, 27.63], [3.17, 2.51, 48.83], [3.11, 5.4, 48.43], [3.18, 2.51, 46.09], [3.04, 5.38, 45.69], [4.66, 1.05, 42.82], [1.79, 1.06, 42.45], [4.67, 1.06, 40.07], [1.77, 1.06, 39.7], [3.17, 2.5, 36.83], [3.1, 5.39, 36.46], [3.19, 2.51, 34.08], [3.08, 5.38, 33.71], [4.37, 1.33, 30.95], [4.46, 4.05, 30.47], [4.62, 1.11, 28.09], [1.64, 1.26, 27.61]], "largest_force_eV_per_A": 0.02}, "notes_on_the_results": {"warnings": ["Alone, the slab of SnSe has states deep in its gap, as a face that isn't fully reconstructed does. Its bare levels, the dipole and the work may therefore be far from a real surface's, and so may the line-up where the crystals hardly bond.", "The joined cell has next to no gap in r²SCAN, so the offsets depend on how the states there are filled.", "The comparison with measurements had no search of the whole zone, and took every spin–orbit shift from r²SCAN, so it doesn't test how the edges of Pb₂ZrTiO₆ are found here."]}, "run_times": ["structure search with the learned potential PET-MAD and D3 (82 atoms): 218 s on 16 vCPUs (AMD EPYC).", "r²SCAN+rVV10 potentials and edges of a bulk crystal in our DFT code, 2 runs (4 to 10 atoms): 6 to 7 s each on 16 vCPUs (AMD EPYC).", "HSE06 band edges of a bulk crystal in our DFT code, 2 runs (4 to 10 atoms): 9 to 39 s each on 16 vCPUs (AMD EPYC, Intel Xeon).", "r²SCAN+rVV10 relaxation of a slab in our DFT code, 5 runs (32 to 82 atoms): 40 to 294 s each on 16 vCPUs (AMD EPYC).", "r²SCAN+rVV10 single point of a slab in our DFT code, 5 runs (32 to 82 atoms): 22 to 141 s each on 16 vCPUs (AMD EPYC).", "HSE06 band edges of Pb₂ZrTiO₆, at listed points and over the zone, in our DFT code (10 atoms): 21 s on 16 vCPUs (AMD EPYC).", "HSE06 band edges of Pb₂ZrTiO₆ over the zone, without and with spin–orbit coupling, each started from r²SCAN, in our DFT code (10 atoms): 351 s on 16 vCPUs (Intel Xeon).", "HSE06 band edges of SnSe, at listed points and over the zone, in our DFT code (4 atoms): 21 s on 16 vCPUs (Intel Xeon)."]}